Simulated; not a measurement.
{"series": "Wet etching by OH⁻, with no further water molecules: Si(OH)₃ bound to N", "what_changes": "the group that leaves", "about": "These values are gathered from the members' own records, and the series may have further members that aren't given here. A pair of members is compared in the methods that have both. The methods disagree on it if two put it in opposite orders, each by more than any stated margin, and it's otherwise too close to tell if one is within that margin. Signs are counted likewise. A percentage is null where the mean size is within the margin. Agreement between methods doesn't show that they're right.", "quantities": [{"quantity": "the free-energy barrier at 25 °C, in kJ/mol, as the largest rise from the separate reactants, their complex or an intermediate", "methods_and_checks": ["Each cluster is a free molecule, whose name gives the bond that breaks after a dash, or as atoms 1 and 2 of its SMILES, and one step's rate isn't a film's etch rate. The functionals' values are def2-TZVPD single points by PySCF 2.15.1, in SMD water unless another continuum is named, on B3LYP-D4's structures, which a learned potential proposed, and with B3LYP-D4's vibrations. Any CCSD(T) is Psi4 1.11's DLPNO, with MP2's correction to the basis limit and ωB97M-V's solvation. The separate reactants are the cluster alone, and the etchant with its waters, each at 1 mol/L but for water, which is pure. Every method's barrier is along the path whose top is the lowest found by ωB97M-V, though it may start from a minimum beside that path, and every method's highest free energy is on that same path, which needn't be the lowest by the other methods. These calculations missed their check against measurements. ωB97M-V's barriers are 13 kJ/mol (17%) off on average for molecules in water, and order 49 of 53 clearly different pairs rightly, but its differences are about as far off as the measured ones are large. Against films' etch rates it's 27 kJ/mol (30%) off for Si, Ge and their compounds, and 44 (54%) too low for metals' oxides. It orders only 24 of 35 clear pairs of films rightly, and wrongly makes nitride faster than silica in dilute HF, and Ge slower than Si in H₂O₂.", "The continuum alone hydrates a small ion too weakly, so with few waters the separate reactants lie too high, by tens of kJ/mol where there are none, and the levels above them are too low. The barrier can still be much higher, with so little water to carry a proton or hydrate the group that leaves.", "Water's own path also runs in such a bath, so a barrier above water's doesn't mean that this etchant slows the step."], "members": [{"member": "Si(OH)₃–NH₂", "note": "Associative.", "ωB97M-V": 85.1, "PBE0-D3(BJ)": 88.7, "r²SCAN-D4": 83.6, "LC-ωPBE-D3(BJ)": 87.9, "CCSD(T)": 90.9, "ωB97M-V in C-PCM": 100.3}, {"member": "Si(OH)₃–NHSiH₃", "note": "Associative.", "ωB97M-V": 70.1, "PBE0-D3(BJ)": 71.5, "r²SCAN-D4": 69.0, "LC-ωPBE-D3(BJ)": 78.4, "CCSD(T)": 71.1, "ωB97M-V in C-PCM": 59.2}], "agreement": {"margin": 4.0, "all methods": {"on_each_member's_sign": {"agree": 2, "disagree": 0}, "on_each_pair's_order": {"agree": 1, "disagree": 0}}, "PBE0-D3(BJ) against ωB97M-V": {"on_each_member's_sign": {"agree": 2, "disagree": 0}, "on_each_pair's_order": {"agree": 1, "disagree": 0}, "mean_difference": 2.5, "mean_absolute_difference_as_percent_of_the_mean_size": 3.2, "mean_absolute_difference_in_changes_between_members_as_percent_of_their_mean_size": 14.7}, "r²SCAN-D4 against ωB97M-V": {"on_each_member's_sign": {"agree": 2, "disagree": 0}, "on_each_pair's_order": {"agree": 1, "disagree": 0}, "mean_difference": -1.3, "mean_absolute_difference_as_percent_of_the_mean_size": 1.7, "mean_absolute_difference_in_changes_between_members_as_percent_of_their_mean_size": 2.7}, "LC-ωPBE-D3(BJ) against ωB97M-V": {"on_each_member's_sign": {"agree": 2, "disagree": 0}, "on_each_pair's_order": {"agree": 1, "disagree": 0}, "mean_difference": 5.55, "mean_absolute_difference_as_percent_of_the_mean_size": 7.2, "mean_absolute_difference_in_changes_between_members_as_percent_of_their_mean_size": 36.7}, "CCSD(T) against ωB97M-V": {"on_each_member's_sign": {"agree": 2, "disagree": 0}, "on_each_pair's_order": {"agree": 1, "disagree": 0}, "mean_difference": 3.4, "mean_absolute_difference_as_percent_of_the_mean_size": 4.4, "mean_absolute_difference_in_changes_between_members_as_percent_of_their_mean_size": 32.0}, "ωB97M-V in C-PCM against ωB97M-V": {"on_each_member's_sign": {"agree": 2, "disagree": 0}, "on_each_pair's_order": {"agree": 1, "disagree": 0}, "mean_difference": 2.15, "mean_absolute_difference_as_percent_of_the_mean_size": 16.8, "mean_absolute_difference_in_changes_between_members_as_percent_of_their_mean_size": 174.0}}}, {"quantity": "the path's highest free energy above the separate reactants at 25 °C, in kJ/mol", "methods_and_checks": ["Each cluster is a free molecule, whose name gives the bond that breaks after a dash, or as atoms 1 and 2 of its SMILES, and one step's rate isn't a film's etch rate. The functionals' values are def2-TZVPD single points by PySCF 2.15.1, in SMD water unless another continuum is named, on B3LYP-D4's structures, which a learned potential proposed, and with B3LYP-D4's vibrations. Any CCSD(T) is Psi4 1.11's DLPNO, with MP2's correction to the basis limit and ωB97M-V's solvation. The separate reactants are the cluster alone, and the etchant with its waters, each at 1 mol/L but for water, which is pure. Every method's barrier is along the path whose top is the lowest found by ωB97M-V, though it may start from a minimum beside that path, and every method's highest free energy is on that same path, which needn't be the lowest by the other methods. These calculations missed their check against measurements. ωB97M-V's barriers are 13 kJ/mol (17%) off on average for molecules in water, and order 49 of 53 clearly different pairs rightly, but its differences are about as far off as the measured ones are large. Against films' etch rates it's 27 kJ/mol (30%) off for Si, Ge and their compounds, and 44 (54%) too low for metals' oxides. It orders only 24 of 35 clear pairs of films rightly, and wrongly makes nitride faster than silica in dilute HF, and Ge slower than Si in H₂O₂.", "The continuum alone hydrates a small ion too weakly, so with few waters the separate reactants lie too high, by tens of kJ/mol where there are none, and the levels above them are too low. The barrier can still be much higher, with so little water to carry a proton or hydrate the group that leaves.", "Water's own path also runs in such a bath, so a barrier above water's doesn't mean that this etchant slows the step."], "members": [{"member": "Si(OH)₃–NH₂", "ωB97M-V": 40.9, "PBE0-D3(BJ)": 40.8, "r²SCAN-D4": 32.6, "LC-ωPBE-D3(BJ)": 46.0, "CCSD(T)": 44.7, "ωB97M-V in C-PCM": 37.3}, {"member": "Si(OH)₃–NHSiH₃", "ωB97M-V": 19.3, "PBE0-D3(BJ)": 16.8, "r²SCAN-D4": 10.1, "LC-ωPBE-D3(BJ)": 29.7, "CCSD(T)": 18.8, "ωB97M-V in C-PCM": -10.9}], "agreement": {"margin": 4.0, "all methods": {"on_each_member's_sign": {"agree": 1, "disagree": 1}, "on_each_pair's_order": {"agree": 1, "disagree": 0}}, "PBE0-D3(BJ) against ωB97M-V": {"on_each_member's_sign": {"agree": 2, "disagree": 0}, "on_each_pair's_order": {"agree": 1, "disagree": 0}, "mean_difference": -1.3, "mean_absolute_difference_as_percent_of_the_mean_size": 4.3, "mean_absolute_difference_in_changes_between_members_as_percent_of_their_mean_size": 11.1}, "r²SCAN-D4 against ωB97M-V": {"on_each_member's_sign": {"agree": 2, "disagree": 0}, "on_each_pair's_order": {"agree": 1, "disagree": 0}, "mean_difference": -8.75, "mean_absolute_difference_as_percent_of_the_mean_size": 29.1, "mean_absolute_difference_in_changes_between_members_as_percent_of_their_mean_size": 4.2}, "LC-ωPBE-D3(BJ) against ωB97M-V": {"on_each_member's_sign": {"agree": 2, "disagree": 0}, "on_each_pair's_order": {"agree": 1, "disagree": 0}, "mean_difference": 7.75, "mean_absolute_difference_as_percent_of_the_mean_size": 25.7, "mean_absolute_difference_in_changes_between_members_as_percent_of_their_mean_size": 24.5}, "CCSD(T) against ωB97M-V": {"on_each_member's_sign": {"agree": 2, "disagree": 0}, "on_each_pair's_order": {"agree": 1, "disagree": 0}, "mean_difference": 1.65, "mean_absolute_difference_as_percent_of_the_mean_size": 7.1, "mean_absolute_difference_in_changes_between_members_as_percent_of_their_mean_size": 19.9}, "ωB97M-V in C-PCM against ωB97M-V": {"on_each_member's_sign": {"agree": 1, "disagree": 1}, "on_each_pair's_order": {"agree": 1, "disagree": 0}, "mean_difference": -16.9, "mean_absolute_difference_as_percent_of_the_mean_size": 56.1, "mean_absolute_difference_in_changes_between_members_as_percent_of_their_mean_size": 123.1}}}]}